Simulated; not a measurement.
{"formula": "Pd4CuAl", "space_group": "Cmmm", "property": "plasma frequency and Fermi velocity", "method": {"name": "r²SCAN", "program": "The DFT code and BoltzTraP2 26.3.1", "known_error": "In our tests on 28 metals, its plasma frequencies missed the measured ones by 13% in the median and were mostly too high, most of all in the magnets Fe and FeSn, at 1.7 and 2.6 times the measured."}, "notes": ["BoltzTraP2 interpolated the bands from 2746 irreducible k-points. The sums over the Fermi surface are at 300 K, without spin–orbit coupling. The plasma frequency is Drude's, unscreened. All electrons are taken to have one mean free path λ, which isn't calculated. Correlations that make electrons heavier are left out."], "caution": "The crystal's structure or ground state is in some doubt; see the notes after the results.", "values": {"plasma_frequency_eV": 5.82, "rms_fermi_velocity_1e5_m_per_s": 7.51, "resistivity_times_mean_free_path_1e-16_ohm_m2": 11.5, "lowest_plasma_frequency_eV": 5.18, "highest_plasma_frequency_eV": 6.39, "resistivity_times_mean_free_path_along_best_axis_1e-16_ohm_m2": 10.0, "resistivity_times_mean_free_path_along_worst_axis_1e-16_ohm_m2": 13.8}, "structure": {"cell": {"a": 4.051, "b": 10.289, "c": 4.034}, "sites": [["Pd", "4i", 0, 0.3459, 0], ["Pd", "4j", 0, 0.154, 0.5], ["Cu", "2a", 0, 0, 0], ["Al", "2c", 0.5, 0, 0.5]], "relaxed_in": "r²SCAN", "starting_structure": "a guess, made by putting other elements into another crystal's structure, and relaxing or resizing it with learned potentials"}, "ground_state": {"method": "r²SCAN", "program": "dft", "energy_above_hull_meV_per_atom": 0, "magnetic_order": "none"}, "notes_on_the_results": {"notes": ["The plasma frequency is 6.39 eV along a, 5.83 along b and 5.18 along c, with a root mean square of 5.82. On their own k-mesh, these sums have 0.32 states per eV and atom at the Fermi level.", "The resistivity times λ is 10.0 × 10⁻¹⁶ Ω m² along a, 11.5 along b and 13.8 along c, with a harmonic mean of 11.5.", "The remaining notes are on the crystal's structure and ground state.", "Learned potentials relaxed some other structures of this formula and put them higher, and DFT didn't calculate them, so one may still be lower."]}, "run_times": {"this_property": ["r²SCAN single point with band energies, 4 runs (6 atoms, 512 k-points): from 14 s (bands at 161 k-points) to 26 s (bands at 320 k-points) on 4 vCPUs (AMD EPYC), summing to 87 s.", "r²SCAN single point with band energies, 4 runs (6 atoms, 512 k-points): from 10 s (bands at 396 k-points) to 14 s (bands at 1,373 k-points) on 16 vCPUs (AMD EPYC), summing to 50 s.", "BoltzTraP2, band interpolation and Boltzmann transport, 4 runs (6 atoms, 5 bands): from 13 s (161 irreducible k-points) to 63 s (2,746 irreducible k-points) on 4 vCPUs (AMD EPYC), summing to 1.9 min.", "Together these used 27 vCPU-minutes."]}}